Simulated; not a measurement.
{"title": "Si (adatom) + Ga (top layer) → Si (top layer) + Ga (adatom), on GaN(10-10)", "sort": "incorporation of an adatom", "process": "epitaxy on GaN from the vapour, or its doping, pretreatment or contamination", "equation": "Si (adatom) + Ga (top layer) → Si (top layer) + Ga (adatom)", "surface": "GaN(10-10): the unreconstructed m-plane. It is clean.", "series": [{"series": "incorporation of an adatom, as the dopant changes (its sublattice: cation sites; crystal: GaN; face: (10-10); cover: none)", "what_changes": "the dopant", "here": "Si"}, {"series": "incorporation of an adatom, as the crystal changes (dopant: Si; its sublattice: cation sites; face: (10-10); cover: none)", "what_changes": "the crystal", "here": "GaN"}, {"series": "incorporation of an adatom, as the face changes (dopant: Si; its sublattice: cation sites; crystal: GaN; cover: none)", "what_changes": "the face", "here": "(10-10)"}], "method": {"slab": "The slab has 6 atomic layers, and was built at the bulk's r²SCAN+rVV10 lattice constants. Its lowest two layers are held, as is the underside's ending of H. The top's reconstruction and cover were chosen, and weren't tested against others. For this record DFT relaxed all but the 48 held atoms of the slab's 113 (Ga₄₈SiN₄₈H₁₆), in a periodic cell of 12.71 by 10.35 Å at 90° (1.32 nm²) that is 22.5 Å high.", "dft": "Plane-wave PAW DFT in our DFT code, with a cutoff of 510 eV (around which the plane waves fade out), a 2×2 mesh of k-points shifted from Γ by 0.5 and 0.5 of a step, Gaussian smearing of 0.02 eV and a dipole correction. Structures were converged on r²SCAN+rVV10's own forces, to 0.03 eV/Å unless a doubt says otherwise, by our optimiser, in which a learned potential only chooses the next point. Each energy is then a single point with a search for lower electronic states, magnetic ones included. The values in HSE06-D3(BJ), rev-vdW-DF2, RPBE and ωB97M-V are such single points on r²SCAN+rVV10's structures, and not those methods' own minima or saddles. RPBE has no dispersion term, so can put a state that dispersion binds, as it does a large adsorbed molecule, far too high.", "search": "Where a state's sites or forms were searched, that was done with the potential PET-MAD (PET-MAD-S 1.6, learned from r²SCAN without spin), with D3(BJ) added. DFT relaxed the lowest few, and its lowest is given, passing over any that were seen to have split or swapped atoms. A lower form may exist."}, "known_errors": ["This sort of energy hasn't been checked against measurements.", "On our structures, mostly of non-metals, VASP's single points repeated 133 of r²SCAN+rVV10's barriers to 0.008 eV on average (1% of their mean size), and 159 reaction energies to 0.012 eV (1%). A finer k-mesh moved such values by under 0.01 eV on average (under 1%), and by 0.17 eV at most.", "Energies are electronic ones, extrapolated to no smearing, with no zero-point, thermal or entropy terms and no spin–orbit coupling. They hold for this slab and coverage, and the slab's size wasn't varied for this case."], "values": [{"quantity": "incorporation energy", "definition": "The change in energy as an adatom of Si and one Ga atom of the top layer swap roles, which is negative where that is favoured. Each adatom is in the lowest place that was found near the site. No path between the two was calculated.", "eV": {"r²SCAN+rVV10": -1.49, "HSE06-D3(BJ)": -1.62, "rev-vdW-DF2": -1.67, "RPBE": -1.75}, "agreement": "The slab's 3 methods with dispersion agree on the sign, and span 0.18 eV, or 12% of r²SCAN+rVV10's value. RPBE, without dispersion, has the same sign as r²SCAN+rVV10."}], "states": {"about": "All of these are r²SCAN+rVV10's, unless a key names another method. An atom's number is its place in the cell, and a bonded neighbour is any atom within about 1.3 times the sum of the covalent radii, which at a saddle can be a mere contact. A slab's gap and edges are those of the whole thin slab at its k-points, surface states and underside included, so they aren't the material's own. Those points omit Γ, so they can overstate even the slab's gap, and serve only to compare states. The dipole is the whole cell's, and is positive where its positive end is on top.", "each": [{"state": "Si as an adatom", "formula": "Ga₄₈SiN₄₈H₁₆", "forms_relaxed_by_dft": 2, "bonded_neighbours_Å": {"Si113": "N6 1.70, Ga2 2.44", "Ga2": "N23 1.99, N22 1.99, N6 2.42, Si113 2.44"}, "bader_charges_e": {"Si113": 1.09, "Ga2": 0.86}, "gap_eV": {"r²SCAN+rVV10": 1.36, "HSE06-D3(BJ)": 2.01}, "band_edges_from_the_vacuum_eV": {"r²SCAN+rVV10": {"highest_filled": -4.9, "lowest_empty": -3.54}, "HSE06-D3(BJ)": {"highest_filled": -5.11, "lowest_empty": -3.1}}, "dipole_e_Å": 0.09, "positions_Å": "Ga2 4.77 2.26 14.17; N6 4.77 4.68 13.94; N22 3.20 1.90 13.00; N23 6.33 1.90 13.00; Si113 4.75 4.25 15.58"}, {"state": "Si in the top layer, and the Ga atom that it displaced as an adatom nearby", "formula": "Ga₄₈SiN₄₈H₁₆", "forms_relaxed_by_dft": 6, "bonded_neighbours_Å": {"Ga113": "N14 2.21, Si2 2.77", "Si2": "N6 1.73, N22 1.88, N23 1.88, Ga113 2.77"}, "bader_charges_e": {"Ga113": 0.4, "Si2": 1.93}, "gap_eV": {"r²SCAN+rVV10": 0.95, "HSE06-D3(BJ)": 1.52}, "band_edges_from_the_vacuum_eV": {"r²SCAN+rVV10": {"highest_filled": -4.46, "lowest_empty": -3.51}, "HSE06-D3(BJ)": {"highest_filled": -4.63, "lowest_empty": -3.11}}, "dipole_e_Å": -0.05, "positions_Å": "Si2 4.77 2.55 13.97; N6 4.77 4.26 13.76; N14 4.77 -0.64 13.94; N22 3.27 1.94 13.00; N23 6.26 1.94 13.00; Ga113 4.77 0.49 15.84"}]}, "run_times": ["relaxations with the learned potential PET-MAD and D3(BJ), 2 runs (113 atoms): 88 to 121 s each on 8 vCPUs (AMD EPYC, Intel Xeon).", "r²SCAN+rVV10 relaxation in our DFT code, with the learned potential PET-MAD choosing the steps, 8 runs (113 atoms): 85 to 344 s each on 16 vCPUs (AMD EPYC).", "r²SCAN+rVV10 single point in our DFT code, with a search for lower electronic states, 8 runs (113 atoms): 121 to 193 s each on 16 vCPUs (AMD EPYC).", "rev-vdW-DF2 single point in our DFT code, with a search for lower electronic states, 2 runs (113 atoms): 79 to 97 s each on 16 vCPUs (AMD EPYC).", "RPBE single point in our DFT code, with a search for lower electronic states, 2 runs (113 atoms): 90 to 144 s each on 16 vCPUs (AMD EPYC).", "HSE06-D3(BJ) single point in our DFT code, with a search for lower electronic states, 2 runs (113 atoms): 23 to 24 s each on one H200.", "ωB97M-V single point in our DFT code, with a search for lower electronic states (113 atoms): 58 s on one H200."]}